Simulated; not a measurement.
{"material": "I4₁md NbP(001) on R-3c Ba₃W₂O₉(11-20)", "family": "metals on semiconductors and insulators", "design": {"substrate": "Ba3W2O9", "film": "NbP", "fit": 1}, "method": "One abrupt interface between two stoichiometric slabs in vacuum, at 0 K, with the film strained to the substrate. The bulk runs that line the slabs up are on that build too, but HSE06's edges are from an earlier one, and keep the places that they have there against the middle of r²SCAN+rVV10's gap. Indices are on the axes of each space group's standard setting. Each crystal was relaxed beforehand in r²SCAN+rVV10 in VASP. The learned potential PET-MAD ranked its faces and endings, and with D3 chose the arrangement, and but for magnetic metals and some other magnets set the film's thinning and inner displacements and each slab's far face, which DFT holds as they are. On earlier builds of our DFT code (PAW, 480 eV, dipole correction), r²SCAN+rVV10 first relaxed up to 6 Å on each side of the interface, and the same atoms of each slab alone, for up to three pairs of endings. The reported pair is the one that then had the highest work of separation less the cost of its two cuts, which is the potential's less what the bare slabs gain in DFT. The (001) of NbP is cut with its metal outermost. Wherever its bare slab's outer plane isn't yet wholly of P, the method starts that slab again with its outer bilayer slid and turned over, so that each Nb lies over an atom of P in the next bilayer, and each P over one of Nb. The film is then joined to the substrate again. PET-MAD, with D3, tries 48 placings of the two relaxed slabs as rigid bodies, and r²SCAN+rVV10 relaxes the best. That cell ends 0.79 J/m² below the first, so it's reported, and its positions from the learned potential are that placing's. In the reported joined cell, NbP's outer plane is wholly of P. The other bare slab is the search's own, and may not be its lowest. Band edges are those of the unstrained bulk crystals in HSE06, plus any spin–orbit shift, lined up by the atoms' potentials in each slab's middle, and followed to the interface along any field there. The spin–orbit shifts of Ba₃W₂O₉ are from r²SCAN in VASP.", "check_against_measurements": {"summary": "The barriers were compared with published measurements on 249 pairs, whatever face was measured and with a pair's two barriers related by its measured gap, and were 0.45 eV off for electrons and 0.53 for holes (root mean square), with the largest misses on wide gaps. Their differences between two substrates under one metal beat predicting none, though for electrons only narrowly without the gaps of over 5 eV, but those between two metals on one substrate didn't: they were 0.44 eV off against 0.38, though 70% of those measured at 0.2 eV or more had the right sign. The works were compared with those of 62 pairs, mostly from liquid drops on ceramics or glass and then raised by 28% (the median by which the solid metals' calculated surface energies exceed their liquids' measured surface tensions), and were 0.76 J/m² too high on average, most of all on nitrides, SiC and diamond, and their differences were worse than predicting none (1.04 against 0.54 J/m²). The dipole is unchecked. Where two metals' barriers were calculated to differ by 0.65 eV or more, the measured difference was typically a third of that, so a ranking of metals is the calculation's, and may not hold in real contacts. The 25 electron barriers that were calculated at 0.6 eV or less, with 1.5 eV or more for holes, were 0.5 eV too low on average. About a fifth of the library was added after this comparison: most of its magnets, ordered alloys and semimetals, every crystal of over 24 atoms, and those with Pr, Nd or a noble gas. Eleven electron barriers with those metals, seven of them Cr's, were then 0.77 eV off, or 0.43 without Cr on BN, which was 2.2 eV too low. Three more were stopped unfinished.", "properties": {"electron barrier": {"bar": "missed, with an error in a change of substrate of 0.63 eV, against a bar of 0.40 and 1.31 for predicting no change", "least_change_taken_as_resolved": "0.65 eV"}, "hole barrier": {"bar": "missed, with an error in a change of substrate of 0.80 eV, against a bar of 0.40 and 1.71 for predicting no change", "least_change_taken_as_resolved": "0.8 eV"}}, "failed": {"a barrier's change between two metals on one substrate": "an error of 0.44 eV, against a bar of 0.40 and 0.38 for predicting no change", "work of separation": "an error in a change of 1.04 J/m², against a bar of 0.45 and 0.54 for predicting no change"}}, "known_limit": "Against measurements of liquid metals on crystals with a gap, this method's works of separation did worse than predicting no change. They are those of ideal, clean faces, and can be many times the measured ones, above all on diamond, SiC and nitrides.", "warnings": ["Only those faces of Ba₃W₂O₉ that have small cells were tried, so it may have one of lower energy.", "Nothing tests how far the two crystals would react in time, or whether this interface could be grown. Other faces, endings or oxygen contents can give very different values."], "caution": "Some of these results are doubtful; see the notes after them.", "substrate": {"formula": "Ba3W2O9", "space_group": "R-3c", "lattice_lengths_A": [10.1, 10.1, 13.839], "face": "(11-20)", "cells_in_the_ending": 1, "outer_planes_before_relaxing": "Ba₃O₃, O₆ at 0.9 Å, W₄ at 1.7 Å, O₆ at 2.5 Å", "on_the_relaxed_bare_face": "each element's outermost atom lies at a depth of 0.0 Å for O, 0.2 Å for Ba and 1.5 Å for W", "hse06_gap_eV": 4.92, "r2scan_rvv10_gap_without_spin_orbit_coupling_eV": 3.9, "spin_orbit_coupling_included": true, "bare_ionisation_energy_eV": 5.37, "bare_electron_affinity_eV": 0.45}, "film": {"formula": "NbP", "space_group": "I4_1md", "lattice_lengths_A": [3.334, 3.334, 11.399], "face": "(001)", "cells_in_the_ending": 1, "outer_planes_before_relaxing": "Nb, P at 0.9 Å, Nb at 2.8 Å", "on_the_relaxed_bare_face": "each element's outermost atom lies at a depth of 0.0 Å for P and 0.8 Å for Nb", "note": "The lattice lengths are the unstrained crystal's, and the bare levels the strained film's.", "bare_work_function_eV": 4.59}, "fit": "7 cells of NbP(001) on 1 of Ba₃W₂O₉(11-20), with [2-10] along [1-10-1], in 80.7 Å² and 182 atoms; the film is strained by +4.5% and −0.8% in the plane and −1.5% along its normal", "values": {"electron_barrier_eV": 3.48, "hole_barrier_eV": 1.44, "work_of_separation_J_per_m2": 0.39, "shortest_distance_across_A": 2.96, "interface_dipole_eV": 0.66}, "standard_errors": {}, "definitions": {"electron_barrier_eV": "The substrate's conduction edge less the Fermi level.", "hole_barrier_eV": "The Fermi level less the substrate's valence edge.", "work_of_separation_J_per_m2": "The energy to part the interface into two relaxed slabs, with the film still strained.", "shortest_distance_across_A": "The shortest distance between an atom of the substrate and one of the film.", "interface_dipole_eV": "How far joining raises the film's levels against the substrate's, from where a common vacuum level puts them."}, "search": ["the learned potential PET-MAD, with D3's dispersion, relaxed 32 placings, and has a work of separation of 1.32 J/m² for the first joined cell, against its own bare slabs", "Ba₃W₂O₉ ends, before relaxing and in one cell of its face, in Ba₃O₃, O₆ at 0.9 Å, W₄ at 1.7 Å, O₆ at 2.5 Å", "NbP ends, before relaxing and in one cell of its face, in Nb, P at 0.9 Å, Nb at 2.8 Å"], "other_endings": [], "bonding": "shortest distance across 2.96 Å (P–O, the film's atom first); contacts within 1.17 times their covalent radii and 0.7 Å of both atoms' shortest: P–Ba 3.7 per nm² at 3.25–3.56 Å, Nb–Ba 2.5 per nm² at 3.93–4.04 Å", "structure": {"cell_A": [[7.435, 0.0, 0.0], [1.151, 10.854, 0.0], [0.0, 0.0, 48.0]], "symbols": "Ba Ba Ba O O O O O O O O O W W W W O O O O O O O O O Ba Ba Ba Ba Ba Ba O O O O O O O O O W W W W O O O O O O O O O Ba Ba Ba Ba Ba Ba O O O O O O O O O W W W W O O O O O O O O O Ba Ba Ba Ba Ba Ba O O O O O O O O O W W W W O O O O O O O O O Ba Ba Ba P Nb P Nb P Nb P Nb P Nb P Nb P Nb P Nb P Nb P Nb P Nb P Nb P Nb P Nb P Nb P Nb P Nb P Nb P Nb P Nb P Nb P Nb P Nb P Nb P Nb P Nb P Nb P Nb P Nb P Nb P Nb P Nb P Nb P Nb P Nb", "substrate_atoms": 112, "positions_from_the_learned_potential_A": [[2.15, 2.72, 7.57], [7.84, 9.9, 7.55], [5.05, 6.38, 7.55], [7.26, 4.43, 7.39], [4.46, 1.0, 7.39], [2.72, 8.14, 7.49], [7.63, 7.28, 8.14], [5.26, 9.0, 8.14], [2.52, 5.45, 8.15], [2.93, 10.83, 8.15], [4.83, 3.54, 8.34], [6.9, 1.89, 8.34], [6.76, 3.84, 8.99], [1.82, 6.96, 8.87], [4.97, 1.58, 8.99], [3.63, 9.32, 8.87], [3.74, 7.34, 9.65], [1.71, 8.93, 9.65], [6.16, 5.36, 9.82], [5.58, 0.06, 9.81], [0.94, 3.58, 9.82], [3.36, 1.84, 9.83], [5.87, 2.71, 10.52], [1.37, 6.41, 10.54], [4.08, 9.87, 10.55], [0.67, 0.91, 10.68], [3.62, 4.52, 10.68], [6.44, 8.14, 10.71], [2.72, 8.14, 12.32], [7.32, 4.5, 12.37], [4.41, 0.92, 12.37], [7.84, 9.89, 12.4], [5.04, 6.39, 12.4], [2.15, 2.71, 12.56], [7.08, 1.84, 13.21], [4.65, 3.59, 13.21], [1.87, 0.07, 13.22], [2.42, 5.35, 13.22], [5.44, 8.93, 13.3], [7.44, 7.35, 13.3], [7.35, 9.29, 14.04], [1.24, 1.56, 14.04], [5.53, 6.99, 14.04], [3.06, 3.86, 14.04], [3.15, 1.92, 14.77], [1.15, 3.51, 14.77], [6.71, 10.78, 14.85], [6.17, 5.5, 14.85], [1.5, 9.02, 14.86], [3.94, 7.26, 14.86], [6.44, 8.14, 15.51], [0.75, 0.96, 15.68], [3.54, 4.46, 15.68], [1.27, 6.35, 15.7], [4.18, 9.93, 15.7], [5.86, 2.71, 15.75], [2.15, 2.71, 17.37], [7.89, 9.93, 17.42], [4.99, 6.35, 17.42], [7.26, 4.46, 17.45], [4.47, 0.96, 17.45], [2.72, 8.14, 17.61], [7.66, 7.26, 18.26], [5.22, 9.02, 18.26], [2.45, 5.5, 18.27], [2.99, 10.78, 18.27], [4.86, 3.51, 18.35], [6.87, 1.92, 18.35], [6.77, 3.86, 19.09], [1.81, 6.99, 19.09], [4.96, 1.56, 19.09], [3.63, 9.29, 19.09], [3.72, 7.35, 19.82], [1.72, 8.93, 19.82], [6.14, 5.35, 19.9], [5.59, 0.07, 19.9], [0.93, 3.59, 19.91], [3.36, 1.84, 19.91], [5.86, 2.71, 20.56], [1.33, 6.39, 20.73], [4.12, 9.89, 20.73], [0.69, 0.92, 20.75], [3.6, 4.5, 20.75], [6.44, 8.14, 20.8], [2.72, 8.14, 22.4], [7.33, 4.53, 22.43], [4.4, 0.9, 22.43], [7.79, 9.86, 22.58], [5.08, 6.41, 22.58], [2.14, 2.71, 22.61], [7.08, 1.84, 23.3], [4.64, 3.58, 23.29], [1.86, 0.05, 23.31], [2.43, 5.36, 23.31], [5.42, 8.93, 23.47], [7.45, 7.34, 23.47], [7.34, 9.32, 24.25], [1.25, 1.57, 24.13], [5.53, 6.95, 24.25], [3.03, 3.84, 24.13], [3.18, 1.88, 24.79], [1.11, 3.53, 24.79], [6.65, 10.83, 24.98], [6.22, 5.45, 24.98], [1.53, 9.0, 24.99], [3.91, 7.27, 24.99], [6.44, 8.13, 25.62], [0.75, 0.99, 25.73], [3.54, 4.42, 25.73], [1.33, 6.38, 25.57], [4.11, 9.89, 25.57], [5.86, 2.71, 25.54], [5.19, 8.91, 40.61], [2.98, 8.13, 39.76], [5.88, 10.45, 37.84], [3.68, 9.68, 36.89], [7.4, 9.68, 35.02], [5.19, 8.9, 34.1], [6.7, 8.13, 32.22], [4.5, 7.35, 31.37], [7.52, 5.8, 28.68], [2.29, 6.58, 29.52], [3.8, 5.81, 40.61], [1.59, 5.03, 39.76], [4.49, 7.35, 37.84], [2.29, 6.58, 36.89], [6.01, 6.58, 35.02], [3.8, 5.8, 34.1], [5.31, 5.03, 32.22], [3.11, 4.25, 31.37], [1.72, 1.15, 28.68], [3.68, 9.68, 29.52], [8.21, 7.36, 40.61], [6.0, 6.58, 39.76], [1.47, 8.9, 37.84], [6.7, 8.13, 36.89], [2.98, 8.13, 35.02], [8.21, 7.35, 34.1], [2.29, 6.58, 32.22], [7.52, 5.8, 31.37], [1.48, 8.9, 28.68], [5.32, 5.03, 29.52], [2.41, 2.71, 40.61], [7.63, 1.93, 39.76], [3.1, 4.25, 37.84], [0.89, 3.48, 36.89], [4.62, 3.48, 35.02], [2.41, 2.7, 34.1], [3.92, 1.93, 32.22], [1.71, 1.15, 31.37], [6.13, 2.7, 28.68], [0.9, 3.48, 29.52], [6.82, 4.26, 40.61], [4.61, 3.48, 39.76], [7.51, 5.8, 37.84], [5.31, 5.03, 36.89], [1.59, 5.03, 35.02], [6.82, 4.25, 34.1], [0.9, 3.48, 32.22], [6.13, 2.7, 31.37], [5.89, 10.45, 28.68], [3.92, 1.92, 29.52], [2.17, 10.46, 40.61], [7.39, 9.68, 39.76], [1.71, 1.15, 37.84], [6.94, 0.38, 36.89], [3.22, 0.38, 35.02], [2.17, 10.45, 34.1], [3.68, 9.68, 32.22], [1.47, 8.9, 31.37], [3.11, 4.25, 28.68], [6.95, 0.37, 29.52], [5.43, 1.16, 40.61], [3.22, 0.38, 39.76], [6.12, 2.7, 37.84], [3.92, 1.93, 36.89], [7.64, 1.93, 35.02], [5.43, 1.15, 34.1], [6.94, 0.38, 32.22], [5.89, 10.45, 31.37], [4.5, 7.35, 28.68], [6.71, 8.13, 29.52]], "relaxed_positions_A": [[2.15, 2.72, 7.57], [7.84, 9.9, 7.55], [5.05, 6.38, 7.55], [7.26, 4.43, 7.39], [4.46, 1.0, 7.39], [2.72, 8.14, 7.49], [7.63, 7.28, 8.14], [5.26, 9.0, 8.14], [2.52, 5.45, 8.15], [2.93, 10.83, 8.15], [4.83, 3.54, 8.34], [6.9, 1.89, 8.34], [6.76, 3.84, 8.99], [1.82, 6.96, 8.87], [4.97, 1.58, 8.99], [3.63, 9.32, 8.87], [3.74, 7.34, 9.65], [1.71, 8.93, 9.65], [6.16, 5.36, 9.82], [5.58, 0.06, 9.81], [0.94, 3.58, 9.82], [3.36, 1.84, 9.83], [5.87, 2.71, 10.52], [1.37, 6.41, 10.54], [4.08, 9.87, 10.55], [0.67, 0.91, 10.68], [3.62, 4.52, 10.68], [6.44, 8.14, 10.71], [2.72, 8.14, 12.32], [7.32, 4.5, 12.37], [4.41, 0.92, 12.37], [7.84, 9.89, 12.4], [5.04, 6.39, 12.4], [2.15, 2.71, 12.56], [7.08, 1.84, 13.21], [4.65, 3.59, 13.21], [1.87, 0.07, 13.22], [2.42, 5.35, 13.22], [5.44, 8.93, 13.3], [7.44, 7.35, 13.3], [7.35, 9.29, 14.04], [1.24, 1.56, 14.04], [5.53, 6.99, 14.04], [3.06, 3.86, 14.04], [3.15, 1.92, 14.77], [1.15, 3.51, 14.77], [6.71, 10.78, 14.85], [6.17, 5.5, 14.85], [1.5, 9.02, 14.86], [3.94, 7.26, 14.86], [6.44, 8.14, 15.51], [0.75, 0.96, 15.68], [3.54, 4.46, 15.68], [1.27, 6.35, 15.7], [4.18, 9.93, 15.7], [5.86, 2.71, 15.75], [2.15, 2.71, 17.37], [7.89, 9.93, 17.42], [4.99, 6.35, 17.42], [7.26, 4.46, 17.45], [4.47, 0.96, 17.45], [2.72, 8.14, 17.61], [7.66, 7.26, 18.26], [5.22, 9.02, 18.26], [2.45, 5.5, 18.27], [2.99, 10.78, 18.27], [4.86, 3.51, 18.35], [6.87, 1.92, 18.35], [6.77, 3.86, 19.09], [1.81, 6.99, 19.09], [4.96, 1.56, 19.09], [3.63, 9.29, 19.09], [3.72, 7.35, 19.82], [1.72, 8.93, 19.82], [6.14, 5.35, 19.9], [5.59, 0.07, 19.9], [0.93, 3.59, 19.91], [3.36, 1.84, 19.91], [5.86, 2.71, 20.56], [1.33, 6.39, 20.73], [4.12, 9.89, 20.73], [0.69, 0.92, 20.75], [3.6, 4.5, 20.75], [6.44, 8.14, 20.8], [2.72, 8.14, 22.41], [7.33, 4.53, 22.43], [4.4, 0.89, 22.43], [7.79, 9.86, 22.58], [5.08, 6.42, 22.58], [2.14, 2.71, 22.61], [7.1, 1.84, 23.28], [4.63, 3.59, 23.27], [1.86, 0.05, 23.31], [2.43, 5.37, 23.3], [5.42, 8.93, 23.49], [7.45, 7.35, 23.48], [7.34, 9.33, 24.25], [1.26, 1.57, 24.13], [5.54, 6.96, 24.26], [3.02, 3.85, 24.12], [3.17, 1.89, 24.79], [1.12, 3.54, 24.79], [6.65, 10.83, 24.97], [6.23, 5.45, 24.98], [1.54, 9.02, 24.98], [3.91, 7.27, 25.0], [6.45, 8.14, 25.65], [0.73, 1.0, 25.74], [3.55, 4.43, 25.72], [1.34, 6.4, 25.58], [4.11, 9.89, 25.6], [5.85, 2.71, 25.5], [5.19, 8.9, 40.59], [2.98, 8.13, 39.73], [5.89, 10.45, 37.81], [3.68, 9.68, 36.87], [7.4, 9.67, 34.99], [5.19, 8.9, 34.08], [6.7, 8.12, 32.19], [4.51, 7.35, 31.34], [7.52, 5.78, 28.67], [2.3, 6.57, 29.5], [3.8, 5.8, 40.59], [1.59, 5.03, 39.73], [4.49, 7.35, 37.81], [2.29, 6.57, 36.87], [6.01, 6.57, 34.99], [3.8, 5.8, 34.08], [5.31, 5.02, 32.19], [3.11, 4.25, 31.35], [1.72, 1.13, 28.65], [3.68, 9.67, 29.51], [8.21, 7.35, 40.59], [6.0, 6.58, 39.73], [1.47, 8.9, 37.81], [6.7, 8.13, 36.87], [2.99, 8.12, 34.99], [8.22, 7.35, 34.08], [2.3, 6.58, 32.2], [7.52, 5.8, 31.34], [1.5, 8.88, 28.62], [5.3, 5.04, 29.48], [2.41, 2.7, 40.59], [7.64, 1.92, 39.73], [3.1, 4.25, 37.81], [0.9, 3.47, 36.87], [4.62, 3.47, 34.99], [2.41, 2.7, 34.08], [3.92, 1.92, 32.2], [1.71, 1.15, 31.35], [6.13, 2.7, 28.73], [0.92, 3.46, 29.49], [6.82, 4.25, 40.59], [4.61, 3.48, 39.73], [7.52, 5.8, 37.81], [5.31, 5.02, 36.87], [1.59, 5.02, 34.99], [6.82, 4.25, 34.08], [0.9, 3.48, 32.2], [6.13, 2.7, 31.36], [5.88, 10.46, 28.64], [3.91, 1.93, 29.49], [2.17, 10.45, 40.59], [7.39, 9.68, 39.73], [1.71, 1.15, 37.81], [6.94, 0.37, 36.87], [3.23, 0.37, 34.99], [2.17, 10.45, 34.08], [3.68, 9.67, 32.19], [1.47, 8.9, 31.33], [3.11, 4.25, 28.65], [6.95, 0.35, 29.47], [5.43, 1.15, 40.59], [3.22, 0.37, 39.73], [6.13, 2.7, 37.81], [3.92, 1.92, 36.87], [7.64, 1.92, 34.99], [5.43, 1.15, 34.08], [6.94, 0.37, 32.19], [5.89, 10.45, 31.33], [4.48, 7.36, 28.63], [6.7, 8.13, 29.44]], "largest_force_eV_per_A": 0.054}, "notes_on_the_results": {"warnings": ["The joined cell has rearranged, moving an atom of Nb in NbP by 2.0 Å, and another search could end elsewhere.", "Alone, the slab of NbP has rearranged, moving an atom of Nb by 2.0 Å, much as in the joined cell. Its bare levels are that slab's, and the work is measured against it.", "The new slab is one more start, and not a search of the face's reconstructions, and the second joined cell is one more placing. A lower joined cell would have a higher work, and could have another line-up and dipole. The comparison with measurements had each search's own bare slabs and joined cell, so it doesn't test a work that is found this way."]}, "run_times": ["structure search with the learned potential PET-MAD and D3 (182 atoms): 239 s on 16 vCPUs (Intel Xeon).", "r²SCAN+rVV10 potentials and edges of a bulk crystal in our DFT code (28 atoms): 11 s on 16 vCPUs (Intel Xeon).", "HSE06 band edges of a bulk crystal in our DFT code (28 atoms): 9 s on 60 vCPUs (AMD EPYC).", "r²SCAN+rVV10 relaxation of a slab in our DFT code, 3 runs (70 to 182 atoms): 137 to 897 s each on 16 vCPUs (Intel Xeon).", "r²SCAN+rVV10 single point of a slab in our DFT code (182 atoms): 276 s on 60 vCPUs (Intel Xeon).", "r²SCAN+rVV10 single point of a slab in our DFT code, 2 runs (70 to 112 atoms): 76 to 162 s each on 16 vCPUs (Intel Xeon).", "r²SCAN+rVV10 single point of a slab in our DFT code, 2 runs (182 atoms): 236 to 273 s each on 32 vCPUs (AMD EPYC).", "r²SCAN+rVV10 single point of a slab in our DFT code, 3 runs (70 to 112 atoms): 54 to 100 s each on 16 vCPUs (AMD EPYC).", "potentials and band edges of a bulk crystal in our DFT code, in r²SCAN+rVV10 (28 atoms): 22 s on 16 vCPUs (Intel Xeon).", "r²SCAN+rVV10 relaxation of a slab in our DFT code (70 atoms): 174 s on 8 vCPUs (AMD EPYC).", "search of a film's placings with the learned potential PET-MAD and D3 (182 atoms): 47 s on 16 vCPUs (Intel Xeon).", "r²SCAN+rVV10 relaxation of a slab in our DFT code (182 atoms): 325 s on 16 vCPUs (Intel Xeon).", "HSE06 band edges of Ba₃W₂O₉, at listed points and over the zone, in our DFT code (28 atoms): 28 s on 16 vCPUs (AMD EPYC)."]}